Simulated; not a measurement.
{"material": "I4/mcm Ba₃SiO₅(001) on Fd-3m Lu₂Ti₂O₇(100)", "family": "junctions of semiconductors and insulators", "design": {"substrate": "Lu2Ti2O7", "film": "Ba3SiO5", "fit": 1}, "method": "One abrupt interface between two stoichiometric slabs in vacuum, at 0 K, with the film strained to the substrate. Indices are on the axes of each space group's standard setting. Each crystal was relaxed beforehand in r²SCAN+rVV10 in VASP. The learned potential PET-MAD ranked its faces and endings, and with D3 chose the arrangement, and but for magnetic metals and some other magnets set the film's thinning and inner displacements and each slab's far face, which DFT holds as they are. r²SCAN+rVV10 in our DFT code (PAW, 480 eV, dipole correction) relaxed up to 6 Å on each side of the interface, and the same atoms of each slab alone, for up to three pairs of endings. The values are those of the pair with the highest work of separation less the cost of its two cuts, which is the potential's less what the bare slabs gain in DFT. Band edges are those of the unstrained bulk crystals in HSE06, plus any spin–orbit shift from r²SCAN in VASP, lined up by the atoms' potentials in each slab's middle, and followed to the interface along any field there.", "check_against_measurements": {"summary": "The valence offsets were compared with published measurements on 103 pairs, whatever face was measured, and the conduction offsets on 40, many of them derived from measured gaps. They were 0.91 and 0.93 eV off (root mean square). Half of the valence offsets were within 0.38 eV, but 19 missed by over 1 eV, and the worst by 3.9 eV. Sorted afterwards, those with a face that is said to be made neutral by a partly filled plane, or with a warning of a field, did no better than predicting no change, and those with a gap of over 6 eV were about 1.2 eV off. The work and the dipole are unchecked. About a fifth of the library was added after this comparison: most of its magnets, ordered alloys and semimetals, every crystal of over 24 atoms, and those with Pr, Nd or a noble gas.", "properties": {"valence offset": {"bar": "missed, with a mean error in a change of 0.92 eV, against a bar of 0.35 and 1.76 for predicting no change", "least_change_taken_as_resolved": "0.95 eV"}, "conduction offset": {"bar": "missed, with a mean error in a change of 0.70 eV, against a bar of 0.35 and 1.42 for predicting no change", "least_change_taken_as_resolved": "0.95 eV"}}}, "known_limit": "Where our DFT code holds a lanthanide's 4f shell in the core, it uses pslibrary's PAW files with an added f projector. That projector was set by agreement with VASP, so a repeat in VASP isn't wholly independent. Our DFT code often warns that a k-mesh, which is shifted off Γ, lacks the crystal's symmetry. For 107 bulk crystals with that warning, the HSE06 gaps were within 0.1 eV of VASP's. Its effect on the slabs is untested.", "warnings": ["The 4f electrons of Lu are held in the core, as for a trivalent atom, by pslibrary's PAW files with an added f projector that was set by agreement with VASP.", "Nothing tests how far the two crystals would react in time, or whether this interface could be grown. Other faces, endings or oxygen contents can give very different values."], "caution": "Some of these results are doubtful; see the notes after them.", "substrate": {"formula": "Lu2Ti2O7", "space_group": "Fd-3m", "lattice_lengths_A": [9.937, 9.937, 9.937], "face": "(100)", "cells_in_the_ending": 1, "outer_planes_before_relaxing": "O, LuTi at 1.2 Å, O at 2.1 Å, O₄ at 2.5 Å (the cut goes through a plane of O₅, and leaves it partly filled, with O)", "on_the_relaxed_bare_face": "each element's outermost atom lies at a depth of 0.0 Å for O, 1.2 Å for Ti and 1.3 Å for Lu", "hse06_gap_eV": 4.27, "r2scan_rvv10_gap_without_spin_orbit_coupling_eV": 3.05, "spin_orbit_coupling_included": true, "bare_ionisation_energy_eV": 7.16, "bare_electron_affinity_eV": 2.89}, "film": {"formula": "Ba3SiO5", "space_group": "I4/mcm", "lattice_lengths_A": [7.252, 7.252, 11.241], "face": "(001)", "cells_in_the_ending": 1, "outer_planes_before_relaxing": "Ba₂O, O₄ at 1.8 Å, Ba₂Si₂ at 2.8 Å (the cut goes through a plane of Ba₄O₂, and leaves it partly filled, with Ba₂O)", "on_the_relaxed_bare_face": "each element's outermost atom lies at a depth of 0.0 Å for O, 0.2 Å for Ba and 2.8 Å for Si", "note": "The lattice lengths are the unstrained crystal's, and the bare levels the strained film's.", "hse06_gap_eV": 4.94, "r2scan_rvv10_gap_without_spin_orbit_coupling_eV": 3.93, "spin_orbit_coupling_included": true, "bare_ionisation_energy_eV": 2.96, "bare_electron_affinity_eV": -1.98}, "fit": "1 cell of Ba₃SiO₅(001) on 1 of Lu₂Ti₂O₇(100), with [010] along [011], in 49.4 Å² and 160 atoms; the film is strained by −3.1% and −3.1% in the plane and +3.2% along its normal", "values": {"valence_offset_eV": 1.58, "conduction_offset_eV": 2.25, "work_of_separation_J_per_m2": 1.94, "shortest_distance_across_A": 1.84, "interface_dipole_eV": -2.62, "alignment": "staggered (type II), with the lower conduction edge in Lu₂Ti₂O₇ and the higher valence edge in Ba₃SiO₅"}, "standard_errors": {}, "definitions": {"valence_offset_eV": "The film's valence edge less the substrate's.", "conduction_offset_eV": "The film's conduction edge less the substrate's.", "work_of_separation_J_per_m2": "The energy to part the interface into two relaxed slabs, with the film still strained.", "shortest_distance_across_A": "The shortest distance between an atom of the substrate and one of the film.", "interface_dipole_eV": "How far joining raises the film's levels against the substrate's, from where a common vacuum level puts them."}, "search": ["the learned potential PET-MAD, with D3's dispersion, relaxed 48 placings of 2 pairs of endings, and has a work of separation of 2.01 J/m² for this one", "Lu₂Ti₂O₇ ends, before relaxing and in one cell of its face, in O, LuTi at 1.2 Å, O at 2.1 Å, O₄ at 2.5 Å (the cut goes through a plane of O₅, and leaves it partly filled, with O)", "Ba₃SiO₅ ends, before relaxing and in one cell of its face, in Ba₂O, O₄ at 1.8 Å, Ba₂Si₂ at 2.8 Å (the cut goes through a plane of Ba₄O₂, and leaves it partly filled, with Ba₂O)"], "other_endings": ["in the same DFT with Lu₂Ti₂O₇ ending in O₂, LuTi at 1.2 Å, O at 2.1 Å, O₃ at 2.5 Å (the cut goes through a plane of O₅, and leaves it partly filled, with O₂), which ranks 0.56 J/m² behind: valence offset +2.33 eV, conduction offset +2.99 eV, dipole −3.82 eV and work of separation 1.49 J/m², with a bare ionisation energy of 9.11 eV for Lu₂Ti₂O₇ and O–Lu nearest across (its joined cell's furthest atom, of O, moved 1.68 Å; less sure, for states deep in a bare slab's gap, a rearranged joined cell, a rearranged bare slab and the start of a reaction or of mixing)"], "bonding": "shortest distance across 1.84 Å (O–Ti, the film's atom first); contacts within 1.17 times their covalent radii and 0.7 Å of both atoms' shortest: O–Ti 2.0 per nm² at 1.84 Å, O–Lu 6.1 per nm² at 2.16–2.40 Å, Ba–O 18.2 per nm² at 2.51–2.88 Å", "structure": {"cell_A": [[7.027, 0.0, 0.0], [0.0, 7.027, 0.0], [0.0, 0.0, 60.48]], "symbols": "O Lu Ti O O O O O O Lu Lu Ti Ti O O O O O O O Lu Lu Ti Ti O O O O O O O Lu Lu Ti Ti O O O O O O O Lu Lu Ti Ti O O O O O O O Lu Lu Ti Ti O O O O O O O Lu Lu Ti Ti O O O O O O O Lu Lu Ti Ti O O O O O O Lu Ti O Ba Ba O O O O O Ba Ba Si Si O O O O Ba Ba Ba Ba O O O O O O Ba Ba Si Si O O O O Ba Ba Ba Ba O O O O O O Ba Ba Si Si O O O O Ba Ba Ba Ba O O O O O O Ba Ba Si Si O O O O Ba Ba O", "substrate_atoms": 88, "positions_from_the_learned_potential_A": [[5.33, 2.23, 7.92], [5.54, 0.49, 9.23], [5.23, 3.57, 9.11], [3.63, 4.05, 9.78], [3.73, 0.23, 10.16], [6.2, 5.16, 9.54], [1.24, 2.65, 10.22], [5.45, 2.34, 10.44], [0.02, 0.21, 10.72], [3.16, 2.17, 11.01], [3.47, 5.58, 11.46], [6.93, 5.45, 11.33], [0.15, 2.04, 11.46], [7.02, 3.74, 12.39], [3.5, 3.65, 12.59], [1.49, 5.78, 12.32], [5.72, 1.52, 12.79], [1.59, 1.59, 12.61], [5.48, 5.72, 12.36], [3.51, 6.97, 13.27], [1.81, 3.49, 13.94], [5.26, 3.48, 13.85], [5.3, 0.12, 13.87], [1.77, 0.03, 13.87], [0.0, 0.0, 14.71], [0.0, 3.51, 15.12], [2.05, 1.47, 15.12], [4.98, 5.56, 15.12], [2.05, 5.56, 15.12], [4.98, 1.47, 15.12], [3.51, 3.51, 15.53], [0.0, 5.27, 16.37], [0.0, 1.76, 16.37], [3.51, 1.76, 16.37], [3.51, 5.27, 16.37], [3.51, 7.03, 17.2], [0.0, 0.0, 17.61], [4.98, 2.05, 17.61], [2.05, 4.98, 17.61], [4.98, 4.98, 17.61], [2.05, 2.05, 17.61], [7.03, 3.51, 18.02], [5.27, 0.0, 18.85], [1.76, 7.03, 18.85], [1.76, 3.51, 18.85], [5.27, 3.51, 18.85], [3.51, 3.51, 19.68], [3.51, 7.03, 20.09], [5.56, 4.98, 20.09], [1.47, 2.05, 20.09], [5.56, 2.05, 20.09], [1.47, 4.98, 20.09], [0.0, 7.03, 20.5], [3.51, 1.76, 21.33], [3.51, 5.27, 21.33], [0.0, 5.27, 21.33], [0.0, 1.76, 21.33], [7.03, 3.51, 22.17], [3.51, 3.51, 22.58], [1.47, 5.56, 22.58], [5.56, 1.47, 22.58], [1.47, 1.47, 22.58], [5.56, 5.56, 22.58], [3.51, 7.03, 22.99], [1.77, 3.52, 23.85], [5.28, 3.57, 23.81], [5.25, 6.96, 23.8], [1.78, 6.94, 23.82], [0.0, 6.95, 24.59], [7.02, 3.49, 25.08], [1.97, 1.51, 25.19], [4.94, 5.59, 25.03], [2.08, 5.59, 25.06], [5.06, 1.39, 25.28], [3.54, 3.51, 25.31], [0.02, 5.32, 26.28], [0.03, 1.56, 26.14], [3.51, 1.75, 26.23], [3.6, 5.17, 26.46], [3.31, 0.03, 27.08], [0.18, 6.95, 27.68], [2.04, 4.74, 27.5], [5.09, 5.11, 27.51], [3.68, 2.62, 27.81], [0.09, 2.78, 27.87], [1.73, 6.41, 29.14], [1.76, 3.07, 28.62], [1.29, 4.2, 29.9], [0.54, 4.79, 52.43], [3.76, 0.13, 52.42], [5.66, 5.96, 52.56], [6.7, 3.35, 50.65], [3.0, 5.0, 50.74], [4.63, 1.58, 50.66], [1.3, 6.94, 50.74], [5.67, 5.97, 49.66], [2.15, 2.46, 49.64], [2.15, 5.97, 49.73], [5.66, 2.46, 49.75], [1.2, 5.1, 48.71], [4.79, 3.41, 48.71], [3.1, 6.85, 48.72], [6.53, 1.5, 48.72], [4.41, 1.2, 46.83], [6.91, 3.72, 46.83], [0.89, 0.2, 46.83], [3.41, 4.72, 46.83], [2.15, 2.46, 46.83], [5.66, 5.97, 46.83], [3.09, 6.87, 44.93], [6.56, 1.52, 44.93], [1.21, 5.08, 44.94], [4.77, 3.4, 44.93], [2.15, 2.46, 43.93], [5.66, 5.97, 43.93], [5.66, 2.46, 43.93], [2.15, 5.97, 43.93], [4.72, 1.57, 42.93], [1.25, 6.91, 42.92], [6.6, 3.35, 42.93], [3.05, 5.03, 42.93], [0.9, 4.71, 41.03], [3.4, 0.2, 41.03], [4.41, 3.71, 41.03], [6.92, 1.21, 41.03], [5.66, 5.97, 41.03], [2.15, 2.46, 41.03], [6.6, 3.36, 39.13], [3.05, 5.03, 39.13], [4.73, 1.56, 39.13], [1.26, 6.91, 39.13], [5.66, 5.97, 38.13], [2.15, 2.46, 38.12], [2.15, 5.97, 38.13], [5.66, 2.46, 38.13], [1.21, 5.08, 37.12], [4.77, 3.39, 37.12], [3.09, 6.87, 37.12], [6.56, 1.52, 37.13], [4.36, 1.21, 35.28], [6.95, 3.72, 35.2], [0.97, 0.23, 35.2], [3.38, 4.7, 35.17], [2.08, 2.47, 35.47], [5.72, 5.97, 35.1], [3.05, 0.13, 33.13], [6.52, 1.56, 33.47], [1.85, 4.92, 33.05], [4.38, 3.1, 33.45], [1.98, 2.47, 32.05], [5.74, 6.22, 32.48], [5.58, 2.53, 32.52], [2.35, 6.11, 32.06], [5.05, 1.72, 31.21], [1.05, 6.73, 31.24], [6.48, 3.78, 32.04], [3.46, 5.81, 30.81], [5.49, 3.85, 29.64], [4.94, 0.46, 29.01], [2.14, 1.5, 29.49]], "relaxed_positions_A": [[5.33, 2.23, 7.92], [5.54, 0.49, 9.23], [5.23, 3.57, 9.11], [3.63, 4.05, 9.78], [3.73, 0.23, 10.16], [6.2, 5.16, 9.54], [1.24, 2.65, 10.22], [5.45, 2.34, 10.44], [0.02, 0.21, 10.72], [3.16, 2.17, 11.01], [3.47, 5.58, 11.46], [6.93, 5.45, 11.33], [0.15, 2.04, 11.46], [7.02, 3.74, 12.39], [3.5, 3.65, 12.59], [1.49, 5.78, 12.32], [5.72, 1.52, 12.79], [1.59, 1.59, 12.61], [5.48, 5.72, 12.36], [3.51, 6.97, 13.27], [1.81, 3.49, 13.94], [5.26, 3.48, 13.85], [5.3, 0.12, 13.87], [1.77, 0.03, 13.87], [0.0, 0.0, 14.71], [0.0, 3.51, 15.12], [2.05, 1.47, 15.12], [4.98, 5.56, 15.12], [2.05, 5.56, 15.12], [4.98, 1.47, 15.12], [3.51, 3.51, 15.53], [0.0, 5.27, 16.37], [0.0, 1.76, 16.37], [3.51, 1.76, 16.37], [3.51, 5.27, 16.37], [3.51, 7.03, 17.2], [0.0, 0.0, 17.61], [4.98, 2.05, 17.61], [2.05, 4.98, 17.61], [4.98, 4.98, 17.61], [2.05, 2.05, 17.61], [7.03, 3.51, 18.02], [5.27, 0.0, 18.85], [1.76, 7.03, 18.85], [1.76, 3.51, 18.85], [5.27, 3.51, 18.85], [3.51, 3.51, 19.68], [3.51, 7.03, 20.09], [5.56, 4.98, 20.09], [1.47, 2.05, 20.09], [5.56, 2.05, 20.09], [1.47, 4.98, 20.09], [0.0, 7.03, 20.5], [3.51, 1.76, 21.33], [3.51, 5.27, 21.33], [0.0, 5.27, 21.33], [0.0, 1.76, 21.33], [7.03, 3.51, 22.17], [3.51, 3.51, 22.58], [1.47, 5.56, 22.58], [5.56, 1.47, 22.58], [1.47, 1.47, 22.58], [5.56, 5.56, 22.58], [3.51, 7.03, 22.99], [1.77, 3.54, 23.84], [5.27, 3.6, 23.82], [5.26, 6.97, 23.79], [1.78, 6.94, 23.83], [0.0, 6.94, 24.59], [7.02, 3.5, 25.04], [1.96, 1.53, 25.16], [4.96, 5.57, 25.02], [2.06, 5.57, 25.05], [5.08, 1.44, 25.24], [3.54, 3.53, 25.27], [0.01, 5.27, 26.3], [0.04, 1.55, 26.1], [3.53, 1.82, 26.18], [3.6, 5.24, 26.44], [3.35, 0.04, 26.99], [0.16, 6.97, 27.62], [2.06, 4.81, 27.52], [5.1, 5.12, 27.49], [3.69, 2.63, 27.78], [0.15, 2.87, 27.74], [1.67, 6.42, 29.13], [1.77, 3.1, 28.58], [1.25, 4.19, 29.86], [0.45, 4.79, 52.4], [3.67, 0.13, 52.39], [5.57, 5.96, 52.52], [6.61, 3.35, 50.62], [2.91, 5.01, 50.71], [4.55, 1.58, 50.63], [1.21, 6.94, 50.71], [5.58, 5.98, 49.62], [2.07, 2.46, 49.61], [2.06, 5.98, 49.7], [5.58, 2.46, 49.72], [1.11, 5.1, 48.68], [4.7, 3.42, 48.68], [3.02, 6.86, 48.69], [6.45, 1.51, 48.68], [4.33, 1.2, 46.8], [6.83, 3.72, 46.8], [0.81, 0.2, 46.8], [3.33, 4.73, 46.8], [2.06, 2.46, 46.8], [5.58, 5.98, 46.8], [3.0, 6.87, 44.9], [6.47, 1.52, 44.9], [1.13, 5.08, 44.9], [4.69, 3.4, 44.9], [2.06, 2.46, 43.9], [5.58, 5.98, 43.9], [5.58, 2.46, 43.9], [2.06, 5.97, 43.9], [4.64, 1.57, 42.89], [1.17, 6.91, 42.89], [6.52, 3.36, 42.9], [2.96, 5.04, 42.9], [0.81, 4.72, 41.0], [3.31, 0.21, 41.0], [4.32, 3.71, 40.99], [6.84, 1.21, 41.0], [5.58, 5.98, 41.0], [2.07, 2.46, 41.0], [6.51, 3.36, 39.1], [2.96, 5.04, 39.1], [4.64, 1.57, 39.1], [1.17, 6.91, 39.1], [5.58, 5.98, 38.1], [2.06, 2.46, 38.09], [2.06, 5.97, 38.09], [5.58, 2.46, 38.1], [1.12, 5.08, 37.09], [4.68, 3.4, 37.09], [3.0, 6.87, 37.09], [6.47, 1.52, 37.09], [4.27, 1.22, 35.26], [6.87, 3.72, 35.16], [0.88, 0.23, 35.17], [3.29, 4.71, 35.16], [2.0, 2.47, 35.41], [5.62, 5.97, 35.03], [2.92, 0.17, 33.06], [6.42, 1.55, 33.43], [1.78, 4.93, 33.0], [4.31, 3.13, 33.41], [1.94, 2.5, 32.03], [5.62, 6.22, 32.46], [5.51, 2.55, 32.49], [2.24, 6.13, 32.01], [4.97, 1.77, 31.16], [0.93, 6.71, 31.17], [6.43, 3.79, 32.03], [3.35, 5.87, 30.75], [5.57, 3.84, 29.6], [4.88, 0.45, 29.01], [2.09, 1.49, 29.42]], "largest_force_eV_per_A": 0.022}, "notes_on_the_results": {"warnings": ["Lu₂Ti₂O₇'s bare levels, and so the dipole, are those of its partly filled plane, and may be far from a real surface's. So may the line-up, where the crystals hardly bond.", "Alone, the slab of Ba₃SiO₅ has states deep in its gap, as a face that isn't fully reconstructed does. Its bare levels, the dipole and the work may therefore be far from a real surface's, and so may the line-up where the crystals hardly bond.", "The joined cell has rearranged, moving an atom of O in Lu₂Ti₂O₇ by 1.8 Å and an atom of Ba in Ba₃SiO₅ by 2.1 Å, and another search could end elsewhere."]}, "run_times": ["structure search with the learned potential PET-MAD and D3 (160 atoms): 412 s on 16 vCPUs (Intel Xeon).", "r²SCAN+rVV10 potentials and edges of a bulk crystal in our DFT code (22 atoms): 30 s on 16 vCPUs (AMD EPYC).", "HSE06 band edges of a bulk crystal in our DFT code (22 atoms): 35 s on 60 vCPUs (AMD EPYC).", "r²SCAN+rVV10 potentials and edges of a bulk crystal in our DFT code (18 atoms): 9 s on 16 vCPUs (AMD EPYC).", "HSE06 band edges of a bulk crystal in our DFT code (18 atoms): 22 s on 16 vCPUs (Intel Xeon).", "r²SCAN+rVV10 relaxation of a slab in our DFT code, 5 runs (88 to 160 atoms): 267 to 4,129 s each on 16 vCPUs (Intel Xeon).", "r²SCAN+rVV10 single point of a slab in our DFT code, 4 runs (88 to 160 atoms): 250 to 6,069 s each on 16 vCPUs (AMD EPYC, Intel Xeon).", "r²SCAN+rVV10 relaxation of a slab in our DFT code (72 atoms): 93 s on 16 vCPUs (Intel Xeon).", "r²SCAN+rVV10 single point of a slab in our DFT code (72 atoms): 209 s on 16 vCPUs (Intel Xeon)."]}